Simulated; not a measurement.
{"series": "Thermal ALD on Rh(111) with O3", "what_changes": "the metal's precursor", "about": "These values are gathered from the members' own records, and the series may have further members that aren't given here. A pair of members is compared in the methods that have both. The methods disagree on it if two put it in opposite orders, each by more than any stated margin, and it's otherwise too close to tell if one is within that margin. Signs are counted likewise. A percentage is null where the mean size is within the margin. Agreement between methods doesn't show that they're right.", "quantities": [{"quantity": "the lowest temperature at which the film grows, limited or not, in K", "methods_and_checks": ["Our own mean-field simulations of thermal ALD on one face of the film, every 25 °C from 50 to 650 °C, with rate constants from plane-wave DFT: rev-vdW-DF2's structures and vibrations, and each functional's single points. The model has only the film's own surface and buries free carbon only where a quantity says so, so it can miss the decomposition that ends a real window. It assumes that by-products never return, so that an uphill cycle can run, that a dose of Si or B limits itself, and that just one layer of a compound film can react in a cycle, and mixes freely. It also assumes that H and a co-reactant's own species don't crowd the precursor's, though in DFT's layers they do. Many windows rest on that, so a note gives rev-vdW-DF2's value with shared crowding where it differs. Each cycle has its own list of steps, whose choice can change a carbon-bearing precursor's growth hundreds of times, and decide whether there is any. A full layer can jam, since a step's products need their whole size in it, which can give a false lack of growth. Growth counts as the film's where it's near its composition, the precursor doesn't go on depositing with its residues, and no one foreign solid stays favoured, with over one atom a nm² of its foreign elements on the face, through all the doses (in unlimited growth, the precursor's) of the last cycle, or of most of the last ones where they swing. One usually is after some dose, so a real film may be impure. Growth doesn't count as self-limited where a longer dose of the precursor, or of a co-reactant with Al or Zn, was found to raise the deposit steeply, to several layers. All four functionals put every checked deposition from a halide, a carbonyl or RuO4 too far uphill, by about half of its enthalpy's mean size, so a lack of growth, or etching, may be false even where they agree. This model missed our pass mark against published processes (70% of each outcome right, and temperatures within 50 K, better than guessing their median and 75% in order). So did an earlier version, whose cases guided its changes. It ran at its own doses, on flat faces, and is fitted to no case, but wasn't built blind to any. Growth counted, self-limited or not, at any temperature that the paper tried, unless one foreign solid stayed favoured. The figures are rev-vdW-DF2's. Its new cases are too few for a pass. Of 6 processes that grew the metal, it grew it in 3, but all of those are just old cases with one more dose. In 6 that grew an oxide or a nitride, it grew no metal, but nothing else either. For 7 precursors, its temperatures of decomposition were a mean 219 K from the published ones (42% of the absolute temperature; +162 K with its sign), or 120 K (23%; +40 K) if their carbon can become graphite, against 85 K for guessing their median. Many of the published ones are only upper bounds, and one is disputed. On the old cases, which are no test of the changes, it grew the metal in 19 of the 24 that did (RPBE in 4, and rev-vdW-DF2 in 2 if every adsorbate crowds every other), and wrongly in 3 of the 11 that didn't. It was off by 78 K (16%; +58 K) in 18 lowest reported temperatures of growth, against 47 K for guessing, and by 267 K (50%; +255 K) in 8 of decomposition, or 126 K (24%; +37 K) with graphite, against 86 K. Temperatures outside 50 to 650 °C count as those ends, and without graphite 9 of the 15 precursors didn't decompose below 650 °C. Most of the processes that grew the metal burn the ligands of Ru, Rh or Ir, and none confirms the model's growth from a chloride, or of a silicide or an aluminide. The model also missed our pass mark on published processes for Co, Cu, Ni, Pt, W and four nitrides, with no silicide or aluminide among them. They were listed beforehand, but the model was then changed after runs on closely related cycles, and a few weren't calculated. In rev-vdW-DF2 it grew the metal in 13 of 15 that did (7 if every adsorbate crowds every other, and 4 in RPBE), though two of those were only a Cu precursor's own decomposition. The count stayed at 13 until more of nitrogen's steps were added, which made it 14, but that came after these results had been seen, so the gain is no test. It grew the metal in just 2 of 12 more that had been set aside as poorer tests. It grew a conducting nitride in 2 of 10 that did, and only from 450 °C. Of 28 that gave an oxide, another nitride or nothing, it wrongly grew the conductor in 11 (4 with that crowding), and nothing in 14. With O₂ or O₃ as the only co-reactant, all 12 processes of Co, Cu, Ni and W really gave oxides, but it gave the metal in 7. It was off by a mean 122 K (23% of the absolute temperature; +89 K with its sign) in 11 lowest reported temperatures of growth, most of all on the nitrides, against 79 K for guessing their median. In 11 temperatures of decomposition, many only bounds and none on Cu or Ni, it was off by 264 K (51%; +264 K), or 135 K (26%; +84 K) with graphite, against 66 K. Those figures count as 650 °C the 2 that didn't grow below that, and the 7 that didn't decompose (1 with graphite)."], "members": [{"member": "Rh(C2H4)2(acac)", "note": "None up to 923 K in RPBE. With shared crowding, 573 K. How much of it would form wasn't calculated. At 275 °C rev-vdW-DF2 favours solid C after Rh(C2H4)2(acac), by 1.02 eV an atom; and RhO2 after O3, by 1.21 eV an atom. The model keeps such atoms on top, for another dose to remove, so a real film may be less pure, or that solid. Its outcome depends on steps whose tops weren't found. The precursor's carbon has no sink in the model's main runs, so any that stays shuts the face, and limits the growth by assumption. A lack of deposition by the precursor alone, or a window's upper end, is therefore no sign that it's stable. In the other limit, if its carbon can also become graphite with no barrier, which may be too easy, the precursor alone first goes on depositing at 150 °C in rev-vdW-DF2. RhO2 leaves as fast as its vapour pressure in the model allows at 350 °C in RPBE. That rate is an upper bound, and the pressure can be several powers of ten off, so any etching, onset or end of growth there is unsure. ", "rev-vdW-DF2": 398.0, "r²SCAN+rVV10": 423.0, "optB88-vdW": 423.0}, {"member": "Rh(C2H4)2Cp", "note": "None up to 923 K in RPBE. With shared crowding, 773 K. How much of it would form wasn't calculated. At 275 °C rev-vdW-DF2 favours solid C after Rh(C2H4)2Cp, by 0.69 eV an atom; and RhO2 after O3, by 1.21 eV an atom. The model keeps such atoms on top, for another dose to remove, so a real film may be less pure, or that solid. Its outcome depends on steps whose tops weren't found. The precursor's carbon has no sink in the model's main runs, so any that stays shuts the face, and limits the growth by assumption. A lack of deposition by the precursor alone, or a window's upper end, is therefore no sign that it's stable. In the other limit, if its carbon can also become graphite with no barrier, which may be too easy, the precursor alone first goes on depositing at 350 °C in rev-vdW-DF2. RhO2 leaves as fast as its vapour pressure in the model allows at 350 °C in RPBE. That rate is an upper bound, and the pressure can be several powers of ten off, so any etching, onset or end of growth there is unsure.", "rev-vdW-DF2": 423.0, "r²SCAN+rVV10": 473.0, "optB88-vdW": 423.0}, {"member": "Rh(CH2CHCH2)(CO)2", "note": "None up to 923 K in RPBE. With shared crowding, none. The cycles already deposit from 498 K in RPBE (solid C), and only the favouring of that solid keeps this from counting. How much of it would form wasn't calculated. The model keeps such atoms on top, for another dose to remove, so a real film may be less pure, or that solid. Its outcome depends on steps whose tops weren't found. The precursor's carbon has no sink in the model's main runs, so any that stays shuts the face, and limits the growth by assumption. A lack of deposition by the precursor alone, or a window's upper end, is therefore no sign that it's stable.", "rev-vdW-DF2": 448.0, "r²SCAN+rVV10": 498.0, "optB88-vdW": 448.0}, {"member": "Rh(CH2CHCH2)3", "note": "With shared crowding, none. The cycles already deposit from 448 K in rev-vdW-DF2 (solid RhO2), 498 K in r²SCAN+rVV10 (solid Rh2O3) and 473 K in optB88-vdW (solid RhO2), and only the favouring of that solid keeps this from counting. How much of it would form wasn't calculated. At 325 °C rev-vdW-DF2 favours solid C after Rh(CH2CHCH2)3, by 1.14 eV an atom; and RhO2 after O3, by 1.15 eV an atom. The model keeps such atoms on top, for another dose to remove, so a real film may be less pure, or that solid. Its outcome depends on steps whose tops weren't found. As the precursor lands, a ligand already lets go of much of its hold on the metal, so its binding includes that, and its first barriers aren't those of the whole molecule. Whether a search finds such a form is partly chance, and can make similar precursors' binding differ by over 2 eV. The precursor's carbon has no sink in the model's main runs, so any that stays shuts the face, and limits the growth by assumption. A lack of deposition by the precursor alone, or a window's upper end, is therefore no sign that it's stable. In the other limit, if its carbon can also become graphite with no barrier, which may be too easy, the precursor alone first goes on depositing at 175 °C in rev-vdW-DF2. At 175 °C in rev-vdW-DF2 the cycles don't settle, but swing, and their mean is given. Such swings need the model's uniform layer, and may not be real.", "rev-vdW-DF2": 523.0, "r²SCAN+rVV10": 523.0, "optB88-vdW": 498.0, "RPBE": 473.0}, {"member": "Rh(CH2CHCHCH2)Cp", "note": "With shared crowding, 773 K. The cycles already deposit from 423 K in r²SCAN+rVV10 (solid Rh2O3), and only the favouring of that solid keeps this from counting. How much of it would form wasn't calculated. At 275 °C rev-vdW-DF2 favours solid C after Rh(CH2CHCHCH2)Cp, by 0.90 eV an atom; and RhO2 after O3, by 1.21 eV an atom. The model keeps such atoms on top, for another dose to remove, so a real film may be less pure, or that solid. As the precursor lands, a ligand already lets go of much of its hold on the metal, so its binding includes that, and its first barriers aren't those of the whole molecule. Whether a search finds such a form is partly chance, and can make similar precursors' binding differ by over 2 eV. The precursor's carbon has no sink in the model's main runs, so any that stays shuts the face, and limits the growth by assumption. A lack of deposition by the precursor alone, or a window's upper end, is therefore no sign that it's stable. In the other limit, if its carbon can also become graphite with no barrier, which may be too easy, the precursor alone first goes on depositing at 450 °C in rev-vdW-DF2.", "rev-vdW-DF2": 398.0, "r²SCAN+rVV10": 448.0, "optB88-vdW": 473.0, "RPBE": 423.0}, {"member": "Rh(EtCp)(CO)2", "note": "None up to 923 K in RPBE. With shared crowding, 523 K. The cycles already deposit from 448 K in RPBE (solid C), and only the favouring of that solid keeps this from counting. How much of it would form wasn't calculated. At 275 °C rev-vdW-DF2 favours solid C after Rh(EtCp)(CO)2, by 0.89 eV an atom; and RhO2 after O3, by 1.21 eV an atom. The model keeps such atoms on top, for another dose to remove, so a real film may be less pure, or that solid. The precursor's carbon has no sink in the model's main runs, so any that stays shuts the face, and limits the growth by assumption. A lack of deposition by the precursor alone, or a window's upper end, is therefore no sign that it's stable. In the other limit, if its carbon can also become graphite with no barrier, which may be too easy, the precursor alone first goes on depositing at 325 °C in rev-vdW-DF2.", "rev-vdW-DF2": 423.0, "r²SCAN+rVV10": 448.0, "optB88-vdW": 423.0}, {"member": "Rh(EtCp)(chd)", "note": "None up to 923 K in RPBE. With shared crowding, none. The cycles already deposit from 448 K in optB88-vdW (solid RhO2), and only the favouring of that solid keeps this from counting. How much of it would form wasn't calculated. At 300 °C rev-vdW-DF2 favours solid C after Rh(EtCp)(chd), by 0.72 eV an atom; and RhO2 after O3, by 1.18 eV an atom. The model keeps such atoms on top, for another dose to remove, so a real film may be less pure, or that solid. The precursor's carbon has no sink in the model's main runs, so any that stays shuts the face, and limits the growth by assumption. A lack of deposition by the precursor alone, or a window's upper end, is therefore no sign that it's stable. In the other limit, if its carbon can also become graphite with no barrier, which may be too easy, the precursor alone first goes on depositing at 325 °C in rev-vdW-DF2. RhO2 leaves as fast as its vapour pressure in the model allows at 350 °C in RPBE. That rate is an upper bound, and the pressure can be several powers of ten off, so any etching, onset or end of growth there is unsure.", "rev-vdW-DF2": 448.0, "r²SCAN+rVV10": 473.0, "optB88-vdW": 473.0}, {"member": "Rh(EtCp)(cod)", "note": "None up to 923 K in RPBE. With shared crowding, 848 K. At 300 °C rev-vdW-DF2 favours solid C after Rh(EtCp)(cod), by 0.74 eV an atom; and RhO2 after O3, by 1.18 eV an atom. The model keeps such atoms on top, for another dose to remove, so a real film may be less pure, or that solid. The precursor's carbon has no sink in the model's main runs, so any that stays shuts the face, and limits the growth by assumption. A lack of deposition by the precursor alone, or a window's upper end, is therefore no sign that it's stable. In the other limit, if its carbon can also become graphite with no barrier, which may be too easy, the precursor alone first goes on depositing at 325 °C in rev-vdW-DF2. RhO2 leaves as fast as its vapour pressure in the model allows at 350 °C in RPBE. That rate is an upper bound, and the pressure can be several powers of ten off, so any etching, onset or end of growth there is unsure.", "rev-vdW-DF2": 473.0, "r²SCAN+rVV10": 523.0, "optB88-vdW": 498.0}, {"member": "Rh(Me-amd)(CO)2", "note": "None up to 923 K in r²SCAN+rVV10 and optB88-vdW. With shared crowding, none. The cycles already deposit from 598 K in r²SCAN+rVV10 (solid C), 548 K in optB88-vdW (solid C) and 323 K in RPBE (solid RhO2), and only the favouring of that solid keeps this from counting. How much of it would form wasn't calculated. At 300 °C, in most or all of the last cycles, rev-vdW-DF2 favours solid C after Rh(Me-amd)(CO)2, by 0.95 eV an atom; and RhO2 after O3, by 1.18 eV an atom. The model keeps such atoms on top, for another dose to remove, so a real film may be less pure, or that solid. The precursor's carbon has no sink in the model's main runs, so any that stays shuts the face, and limits the growth by assumption. A lack of deposition by the precursor alone, or a window's upper end, is therefore no sign that it's stable. In the other limit, if its carbon can also become graphite with no barrier, which may be too easy, the precursor alone first goes on depositing at 275 °C in rev-vdW-DF2. Only thresholds tell the two apart, so it may still rise in step with the dose. At 275 to 300 °C in optB88-vdW the cycles don't settle, but swing, and their mean is given. Such swings need the model's uniform layer, and may not be real.", "rev-vdW-DF2": 573.0, "RPBE": 423.0}, {"member": "Rh(MeCp)(chd)", "note": "None up to 923 K in RPBE. With shared crowding, 773 K. The cycles already deposit from 473 K in r²SCAN+rVV10 (solid Rh2O3) and 448 K in optB88-vdW (solid RhO2), and only the favouring of that solid keeps this from counting. How much of it would form wasn't calculated. At 300 °C rev-vdW-DF2 favours solid C after Rh(MeCp)(chd), by 0.78 eV an atom; and RhO2 after O3, by 1.18 eV an atom. The model keeps such atoms on top, for another dose to remove, so a real film may be less pure, or that solid. The precursor's carbon has no sink in the model's main runs, so any that stays shuts the face, and limits the growth by assumption. A lack of deposition by the precursor alone, or a window's upper end, is therefore no sign that it's stable. In the other limit, if its carbon can also become graphite with no barrier, which may be too easy, the precursor alone first goes on depositing at 375 °C in rev-vdW-DF2. RhO2 leaves as fast as its vapour pressure in the model allows at 350 °C in RPBE. That rate is an upper bound, and the pressure can be several powers of ten off, so any etching, onset or end of growth there is unsure. At 175 °C in optB88-vdW the cycles don't settle, but swing, and their mean is given. Such swings need the model's uniform layer, and may not be real.", "rev-vdW-DF2": 448.0, "r²SCAN+rVV10": 498.0, "optB88-vdW": 473.0}, {"member": "Rh(acac)(CO)2", "note": "With shared crowding, none. The cycles already deposit from 398 K in r²SCAN+rVV10 (solid Rh2O3), and only the favouring of that solid keeps this from counting. How much of it would form wasn't calculated. The model keeps such atoms on top, for another dose to remove, so a real film may be less pure, or that solid. The precursor's carbon has no sink in the model's main runs, so any that stays shuts the face, and limits the growth by assumption. A lack of deposition by the precursor alone, or a window's upper end, is therefore no sign that it's stable. In the other limit, if its carbon can also become graphite with no barrier, which may be too easy, the precursor alone first goes on depositing at 150 °C in rev-vdW-DF2.", "r²SCAN+rVV10": 423.0, "optB88-vdW": 398.0, "RPBE": 473.0}, {"member": "Rh(acac)(cod)", "note": "None up to 923 K in RPBE. With shared crowding, 898 K. At 300 °C rev-vdW-DF2 favours solid C after Rh(acac)(cod), by 0.84 eV an atom; and RhO2 after O3, by 1.18 eV an atom. The model keeps such atoms on top, for another dose to remove, so a real film may be less pure, or that solid. Its outcome depends on steps whose tops weren't found. The precursor's carbon has no sink in the model's main runs, so any that stays shuts the face, and limits the growth by assumption. A lack of deposition by the precursor alone, or a window's upper end, is therefore no sign that it's stable. In the other limit, if its carbon can also become graphite with no barrier, which may be too easy, the precursor alone first goes on depositing at 375 °C in rev-vdW-DF2. RhO2 leaves as fast as its vapour pressure in the model allows at 350 °C in RPBE. That rate is an upper bound, and the pressure can be several powers of ten off, so any etching, onset or end of growth there is unsure.", "rev-vdW-DF2": 448.0, "r²SCAN+rVV10": 473.0, "optB88-vdW": 498.0}, {"member": "Rh(acac)3", "note": "None up to 923 K in RPBE. With shared crowding, none. The cycles already deposit from 423 K in rev-vdW-DF2 (solid RhO2) and 423 K in optB88-vdW (solid RhO2), and only the favouring of that solid keeps this from counting. How much of it would form wasn't calculated. At 300 °C rev-vdW-DF2 favours solid C after Rh(acac)3, by 0.93 eV an atom; and RhO2 after O3, by 1.18 eV an atom. The model keeps such atoms on top, for another dose to remove, so a real film may be less pure, or that solid. The precursor's carbon has no sink in the model's main runs, so any that stays shuts the face, and limits the growth by assumption. A lack of deposition by the precursor alone, or a window's upper end, is therefore no sign that it's stable. In the other limit, if its carbon can also become graphite with no barrier, which may be too easy, the precursor alone first goes on depositing at 225 °C in rev-vdW-DF2. RhO2 leaves as fast as its vapour pressure in the model allows at 350 °C in RPBE. That rate is an upper bound, and the pressure can be several powers of ten off, so any etching, onset or end of growth there is unsure.", "rev-vdW-DF2": 448.0, "r²SCAN+rVV10": 473.0, "optB88-vdW": 448.0}, {"member": "Rh(cod)Cp", "note": "None up to 923 K in RPBE. With shared crowding, 823 K. The cycles already deposit from 523 K in r²SCAN+rVV10 (solid Rh2O3), and only the favouring of that solid keeps this from counting. How much of it would form wasn't calculated. At 325 °C rev-vdW-DF2 favours solid C after Rh(cod)Cp, by 0.88 eV an atom; and RhO2 after O3, by 1.15 eV an atom. The model keeps such atoms on top, for another dose to remove, so a real film may be less pure, or that solid. The precursor's carbon has no sink in the model's main runs, so any that stays shuts the face, and limits the growth by assumption. A lack of deposition by the precursor alone, or a window's upper end, is therefore no sign that it's stable. In the other limit, if its carbon can also become graphite with no barrier, which may be too easy, the precursor alone first goes on depositing at 375 °C in rev-vdW-DF2. RhO2 leaves as fast as its vapour pressure in the model allows at 350 °C in RPBE. That rate is an upper bound, and the pressure can be several powers of ten off, so any etching, onset or end of growth there is unsure.", "rev-vdW-DF2": 523.0, "r²SCAN+rVV10": 548.0, "optB88-vdW": 523.0}, {"member": "Rh(hfac)(CO)2", "note": "None up to 923 K in RPBE. With shared crowding, 723 K. The cycles already deposit from 598 K in r²SCAN+rVV10 (solid Rh2O3), and only the favouring of that solid keeps this from counting. How much of it would form wasn't calculated. At 400 °C rev-vdW-DF2 favours solid C after Rh(hfac)(CO)2, by 0.03 eV an atom; and RhO2 after O3, by 1.05 eV an atom. The model keeps such atoms on top, for another dose to remove, so a real film may be less pure, or that solid. The precursor's carbon has no sink in the model's main runs, so any that stays shuts the face, and limits the growth by assumption. A lack of deposition by the precursor alone, or a window's upper end, is therefore no sign that it's stable. In the other limit, if its carbon can also become graphite with no barrier, which may be too easy, the precursor alone still stops up to 650 °C in rev-vdW-DF2. Other residues, or fragments that don't reach bare C, can still shut the face, so that is no sign of stability either. RhO2 leaves as fast as its vapour pressure in the model allows at 350 °C in RPBE. That rate is an upper bound, and the pressure can be several powers of ten off, so any etching, onset or end of growth there is unsure.", "rev-vdW-DF2": 648.0, "r²SCAN+rVV10": 623.0, "optB88-vdW": 648.0}, {"member": "RhCp(CO)2", "note": "With shared crowding, 773 K. The cycles already deposit from 423 K in r²SCAN+rVV10 (solid Rh2O3), and only the favouring of that solid keeps this from counting. How much of it would form wasn't calculated. At 275 °C rev-vdW-DF2 favours solid C after RhCp(CO)2, by 0.88 eV an atom; and RhO2 after O3, by 1.21 eV an atom. The model keeps such atoms on top, for another dose to remove, so a real film may be less pure, or that solid. The precursor's carbon has no sink in the model's main runs, so any that stays shuts the face, and limits the growth by assumption. A lack of deposition by the precursor alone, or a window's upper end, is therefore no sign that it's stable. In the other limit, if its carbon can also become graphite with no barrier, which may be too easy, the precursor alone first goes on depositing at 400 °C in rev-vdW-DF2.", "rev-vdW-DF2": 398.0, "r²SCAN+rVV10": 448.0, "optB88-vdW": 398.0, "RPBE": 523.0}, {"member": "RhH(CO)4", "note": "Perhaps lower in rev-vdW-DF2, optB88-vdW and RPBE. With shared crowding, 573 K. The cycles already deposit from 323 K in r²SCAN+rVV10 (solid Rh2O3), and only the favouring of that solid keeps this from counting. How much of it would form wasn't calculated. At 75 °C rev-vdW-DF2 favours solid RhO2 after O3, by 1.46 eV an atom. The model keeps such atoms on top, for another dose to remove, so a real film may be less pure, or that solid. The precursor's carbon has no sink in the model's main runs, so any that stays shuts the face, and limits the growth by assumption. A lack of deposition by the precursor alone, or a window's upper end, is therefore no sign that it's stable. In the other limit, if its carbon can also become graphite with no barrier, which may be too easy, the precursor alone first goes on depositing at 75 °C in rev-vdW-DF2.", "rev-vdW-DF2": 323.0, "r²SCAN+rVV10": 348.0, "optB88-vdW": 323.0, "RPBE": 323.0}, {"member": "RhH(PF3)4", "note": "None up to 923 K in RPBE. Perhaps lower in r²SCAN+rVV10. With shared crowding, none. The cycles already deposit from 323 K in rev-vdW-DF2 (solid RhO2) and 323 K in optB88-vdW (solid RhO2), and only the favouring of that solid keeps this from counting. How much of it would form wasn't calculated. RhO2 leaves as fast as its vapour pressure in the model allows at 350 °C in RPBE. That rate is an upper bound, and the pressure can be several powers of ten off, so any etching, onset or end of growth there is unsure. Only thresholds tell the two apart, so it may still rise in step with the dose.", "r²SCAN+rVV10": 323.0, "optB88-vdW": 348.0}, {"member": "[RhCl(CO)2]2", "note": "At 250 °C rev-vdW-DF2 favours solid RhO2 after O3, by 1.28 eV an atom. The model keeps such atoms on top, for another dose to remove, so a real film may be less pure, or that solid. The precursor's carbon has no sink in the model's main runs, so any that stays shuts the face, and limits the growth by assumption. A lack of deposition by the precursor alone, or a window's upper end, is therefore no sign that it's stable. In the other limit, if its carbon can also become graphite with no barrier, which may be too easy, the precursor alone first goes on depositing at 250 °C in rev-vdW-DF2. RhCl3 (which is assumed to be as volatile as RhI3) or RhO2 leaves as fast as its vapour pressure in the model allows at 475 to 650 °C in rev-vdW-DF2; 550 to 650 °C in r²SCAN+rVV10; 525 to 650 °C in optB88-vdW; 350 °C in RPBE. That rate is an upper bound, and the pressure can be several powers of ten off, so any etching, onset or end of growth there is unsure. At 225 to 250 °C in rev-vdW-DF2; 275 to 300 °C in r²SCAN+rVV10; 225 to 250 °C in optB88-vdW the face grows under a layer of RhCl3*, whose volatility is assumed and whose size is rough, so that growth may be false.", "rev-vdW-DF2": 498.0, "r²SCAN+rVV10": 523.0, "optB88-vdW": 473.0, "RPBE": 648.0}, {"member": "[RhCl(PF3)2]2", "note": "The cycles already deposit from 723 K in rev-vdW-DF2 (solid RhO2) and 698 K in optB88-vdW (solid RhO2), and only the favouring of that solid keeps this from counting. How much of it would form wasn't calculated. RhCl3 (which is assumed to be as volatile as RhI3) or RhO2 leaves as fast as its vapour pressure in the model allows at 550 to 625 °C in r²SCAN+rVV10; 525 °C in optB88-vdW; 350 °C in RPBE. That rate is an upper bound, and the pressure can be several powers of ten off, so any etching, onset or end of growth there is unsure.", "rev-vdW-DF2": 748.0, "r²SCAN+rVV10": 773.0, "optB88-vdW": 798.0, "RPBE": 698.0}]}, {"quantity": "the lowest temperature at which the precursor by itself goes on depositing its metal, or a carbide, nitride, oxide or phosphide of it, in K", "methods_and_checks": ["Our own mean-field simulations of thermal ALD on one face of the film, every 25 °C from 50 to 650 °C, with rate constants from plane-wave DFT: rev-vdW-DF2's structures and vibrations, and each functional's single points. The model has only the film's own surface and buries free carbon only where a quantity says so, so it can miss the decomposition that ends a real window. It assumes that by-products never return, so that an uphill cycle can run, that a dose of Si or B limits itself, and that just one layer of a compound film can react in a cycle, and mixes freely. It also assumes that H and a co-reactant's own species don't crowd the precursor's, though in DFT's layers they do. Many windows rest on that, so a note gives rev-vdW-DF2's value with shared crowding where it differs. Each cycle has its own list of steps, whose choice can change a carbon-bearing precursor's growth hundreds of times, and decide whether there is any. A full layer can jam, since a step's products need their whole size in it, which can give a false lack of growth. Growth counts as the film's where it's near its composition, the precursor doesn't go on depositing with its residues, and no one foreign solid stays favoured, with over one atom a nm² of its foreign elements on the face, through all the doses (in unlimited growth, the precursor's) of the last cycle, or of most of the last ones where they swing. One usually is after some dose, so a real film may be impure. Growth doesn't count as self-limited where a longer dose of the precursor, or of a co-reactant with Al or Zn, was found to raise the deposit steeply, to several layers. All four functionals put every checked deposition from a halide, a carbonyl or RuO4 too far uphill, by about half of its enthalpy's mean size, so a lack of growth, or etching, may be false even where they agree. This model missed our pass mark against published processes (70% of each outcome right, and temperatures within 50 K, better than guessing their median and 75% in order). So did an earlier version, whose cases guided its changes. It ran at its own doses, on flat faces, and is fitted to no case, but wasn't built blind to any. Growth counted, self-limited or not, at any temperature that the paper tried, unless one foreign solid stayed favoured. The figures are rev-vdW-DF2's. Its new cases are too few for a pass. Of 6 processes that grew the metal, it grew it in 3, but all of those are just old cases with one more dose. In 6 that grew an oxide or a nitride, it grew no metal, but nothing else either. For 7 precursors, its temperatures of decomposition were a mean 219 K from the published ones (42% of the absolute temperature; +162 K with its sign), or 120 K (23%; +40 K) if their carbon can become graphite, against 85 K for guessing their median. Many of the published ones are only upper bounds, and one is disputed. On the old cases, which are no test of the changes, it grew the metal in 19 of the 24 that did (RPBE in 4, and rev-vdW-DF2 in 2 if every adsorbate crowds every other), and wrongly in 3 of the 11 that didn't. It was off by 78 K (16%; +58 K) in 18 lowest reported temperatures of growth, against 47 K for guessing, and by 267 K (50%; +255 K) in 8 of decomposition, or 126 K (24%; +37 K) with graphite, against 86 K. Temperatures outside 50 to 650 °C count as those ends, and without graphite 9 of the 15 precursors didn't decompose below 650 °C. Most of the processes that grew the metal burn the ligands of Ru, Rh or Ir, and none confirms the model's growth from a chloride, or of a silicide or an aluminide. The model also missed our pass mark on published processes for Co, Cu, Ni, Pt, W and four nitrides, with no silicide or aluminide among them. They were listed beforehand, but the model was then changed after runs on closely related cycles, and a few weren't calculated. In rev-vdW-DF2 it grew the metal in 13 of 15 that did (7 if every adsorbate crowds every other, and 4 in RPBE), though two of those were only a Cu precursor's own decomposition. The count stayed at 13 until more of nitrogen's steps were added, which made it 14, but that came after these results had been seen, so the gain is no test. It grew the metal in just 2 of 12 more that had been set aside as poorer tests. It grew a conducting nitride in 2 of 10 that did, and only from 450 °C. Of 28 that gave an oxide, another nitride or nothing, it wrongly grew the conductor in 11 (4 with that crowding), and nothing in 14. With O₂ or O₃ as the only co-reactant, all 12 processes of Co, Cu, Ni and W really gave oxides, but it gave the metal in 7. It was off by a mean 122 K (23% of the absolute temperature; +89 K with its sign) in 11 lowest reported temperatures of growth, most of all on the nitrides, against 79 K for guessing their median. In 11 temperatures of decomposition, many only bounds and none on Cu or Ni, it was off by 264 K (51%; +264 K), or 135 K (26%; +84 K) with graphite, against 66 K. Those figures count as 650 °C the 2 that didn't grow below that, and the 7 that didn't decompose (1 with graphite)."], "members": [{"member": "Rh(C2H4)2(acac)", "note": "No temperature can be given in rev-vdW-DF2, r²SCAN+rVV10, optB88-vdW and RPBE. Its outcome depends on steps whose tops weren't found. The precursor's carbon has no sink in the model's main runs, so any that stays shuts the face, and limits the growth by assumption. A lack of deposition by the precursor alone, or a window's upper end, is therefore no sign that it's stable. In the other limit, if its carbon can also become graphite with no barrier, which may be too easy, the precursor alone first goes on depositing at 150 °C in rev-vdW-DF2."}, {"member": "Rh(C2H4)2Cp", "note": "No temperature can be given in rev-vdW-DF2, r²SCAN+rVV10, optB88-vdW and RPBE. Its outcome depends on steps whose tops weren't found. The precursor's carbon has no sink in the model's main runs, so any that stays shuts the face, and limits the growth by assumption. A lack of deposition by the precursor alone, or a window's upper end, is therefore no sign that it's stable. In the other limit, if its carbon can also become graphite with no barrier, which may be too easy, the precursor alone first goes on depositing at 350 °C in rev-vdW-DF2."}, {"member": "Rh(CH2CHCH2)(CO)2", "note": "With shared crowding, 473 K. Its outcome depends on steps whose tops weren't found. The precursor's carbon has no sink in the model's main runs, so any that stays shuts the face, and limits the growth by assumption. A lack of deposition by the precursor alone, or a window's upper end, is therefore no sign that it's stable.", "rev-vdW-DF2": 498.0, "r²SCAN+rVV10": 498.0, "optB88-vdW": 473.0, "RPBE": 473.0}, {"member": "Rh(CH2CHCH2)3", "note": "No temperature can be given in RPBE. With shared crowding, 698 K. Its outcome depends on steps whose tops weren't found. As the precursor lands, a ligand already lets go of much of its hold on the metal, so its binding includes that, and its first barriers aren't those of the whole molecule. Whether a search finds such a form is partly chance, and can make similar precursors' binding differ by over 2 eV. The precursor's carbon has no sink in the model's main runs, so any that stays shuts the face, and limits the growth by assumption. A lack of deposition by the precursor alone, or a window's upper end, is therefore no sign that it's stable. In the other limit, if its carbon can also become graphite with no barrier, which may be too easy, the precursor alone first goes on depositing at 175 °C in rev-vdW-DF2.", "rev-vdW-DF2": 673.0, "r²SCAN+rVV10": 698.0, "optB88-vdW": 573.0}, {"member": "Rh(CH2CHCHCH2)Cp", "note": "No temperature can be given in RPBE. As the precursor lands, a ligand already lets go of much of its hold on the metal, so its binding includes that, and its first barriers aren't those of the whole molecule. Whether a search finds such a form is partly chance, and can make similar precursors' binding differ by over 2 eV. The precursor's carbon has no sink in the model's main runs, so any that stays shuts the face, and limits the growth by assumption. A lack of deposition by the precursor alone, or a window's upper end, is therefore no sign that it's stable. In the other limit, if its carbon can also become graphite with no barrier, which may be too easy, the precursor alone first goes on depositing at 450 °C in rev-vdW-DF2.", "rev-vdW-DF2": 823.0, "r²SCAN+rVV10": 848.0, "optB88-vdW": 798.0}, {"member": "Rh(EtCp)(CO)2", "note": "With shared crowding, 673 K. The precursor's carbon has no sink in the model's main runs, so any that stays shuts the face, and limits the growth by assumption. A lack of deposition by the precursor alone, or a window's upper end, is therefore no sign that it's stable. In the other limit, if its carbon can also become graphite with no barrier, which may be too easy, the precursor alone first goes on depositing at 325 °C in rev-vdW-DF2.", "rev-vdW-DF2": 773.0, "r²SCAN+rVV10": 823.0, "optB88-vdW": 673.0, "RPBE": 348.0}, {"member": "Rh(EtCp)(chd)", "note": "No temperature can be given in rev-vdW-DF2, r²SCAN+rVV10, optB88-vdW and RPBE. The precursor's carbon has no sink in the model's main runs, so any that stays shuts the face, and limits the growth by assumption. A lack of deposition by the precursor alone, or a window's upper end, is therefore no sign that it's stable. In the other limit, if its carbon can also become graphite with no barrier, which may be too easy, the precursor alone first goes on depositing at 325 °C in rev-vdW-DF2."}, {"member": "Rh(EtCp)(cod)", "note": "No temperature can be given in rev-vdW-DF2, r²SCAN+rVV10, optB88-vdW and RPBE. The precursor's carbon has no sink in the model's main runs, so any that stays shuts the face, and limits the growth by assumption. A lack of deposition by the precursor alone, or a window's upper end, is therefore no sign that it's stable. In the other limit, if its carbon can also become graphite with no barrier, which may be too easy, the precursor alone first goes on depositing at 325 °C in rev-vdW-DF2."}, {"member": "Rh(Me-amd)(CO)2", "note": "The precursor's carbon has no sink in the model's main runs, so any that stays shuts the face, and limits the growth by assumption. A lack of deposition by the precursor alone, or a window's upper end, is therefore no sign that it's stable. In the other limit, if its carbon can also become graphite with no barrier, which may be too easy, the precursor alone first goes on depositing at 275 °C in rev-vdW-DF2.", "rev-vdW-DF2": 548.0, "r²SCAN+rVV10": 573.0, "optB88-vdW": 548.0}, {"member": "Rh(MeCp)(chd)", "note": "No temperature can be given in rev-vdW-DF2, r²SCAN+rVV10 and RPBE. The precursor's carbon has no sink in the model's main runs, so any that stays shuts the face, and limits the growth by assumption. A lack of deposition by the precursor alone, or a window's upper end, is therefore no sign that it's stable. In the other limit, if its carbon can also become graphite with no barrier, which may be too easy, the precursor alone first goes on depositing at 375 °C in rev-vdW-DF2.", "optB88-vdW": 848.0}, {"member": "Rh(acac)(CO)2", "note": "No temperature can be given in RPBE. The precursor's carbon has no sink in the model's main runs, so any that stays shuts the face, and limits the growth by assumption. A lack of deposition by the precursor alone, or a window's upper end, is therefore no sign that it's stable. In the other limit, if its carbon can also become graphite with no barrier, which may be too easy, the precursor alone first goes on depositing at 150 °C in rev-vdW-DF2.", "rev-vdW-DF2": 523.0, "r²SCAN+rVV10": 548.0, "optB88-vdW": 473.0}, {"member": "Rh(acac)(cod)", "note": "No temperature can be given in rev-vdW-DF2, r²SCAN+rVV10, optB88-vdW and RPBE. Its outcome depends on steps whose tops weren't found. The precursor's carbon has no sink in the model's main runs, so any that stays shuts the face, and limits the growth by assumption. A lack of deposition by the precursor alone, or a window's upper end, is therefore no sign that it's stable. In the other limit, if its carbon can also become graphite with no barrier, which may be too easy, the precursor alone first goes on depositing at 375 °C in rev-vdW-DF2."}, {"member": "Rh(acac)3", "note": "No temperature can be given in rev-vdW-DF2, r²SCAN+rVV10, optB88-vdW and RPBE. The precursor's carbon has no sink in the model's main runs, so any that stays shuts the face, and limits the growth by assumption. A lack of deposition by the precursor alone, or a window's upper end, is therefore no sign that it's stable. In the other limit, if its carbon can also become graphite with no barrier, which may be too easy, the precursor alone first goes on depositing at 225 °C in rev-vdW-DF2."}, {"member": "Rh(cod)Cp", "note": "No temperature can be given in rev-vdW-DF2, r²SCAN+rVV10, optB88-vdW and RPBE. The precursor's carbon has no sink in the model's main runs, so any that stays shuts the face, and limits the growth by assumption. A lack of deposition by the precursor alone, or a window's upper end, is therefore no sign that it's stable. In the other limit, if its carbon can also become graphite with no barrier, which may be too easy, the precursor alone first goes on depositing at 375 °C in rev-vdW-DF2."}, {"member": "Rh(hfac)(CO)2", "note": "No temperature can be given in rev-vdW-DF2, r²SCAN+rVV10, optB88-vdW and RPBE. The precursor's carbon has no sink in the model's main runs, so any that stays shuts the face, and limits the growth by assumption. A lack of deposition by the precursor alone, or a window's upper end, is therefore no sign that it's stable. In the other limit, if its carbon can also become graphite with no barrier, which may be too easy, the precursor alone still stops up to 650 °C in rev-vdW-DF2. Other residues, or fragments that don't reach bare C, can still shut the face, so that is no sign of stability either."}, {"member": "RhCp(CO)2", "note": "No temperature can be given in rev-vdW-DF2, r²SCAN+rVV10, optB88-vdW and RPBE. The precursor's carbon has no sink in the model's main runs, so any that stays shuts the face, and limits the growth by assumption. A lack of deposition by the precursor alone, or a window's upper end, is therefore no sign that it's stable. In the other limit, if its carbon can also become graphite with no barrier, which may be too easy, the precursor alone first goes on depositing at 400 °C in rev-vdW-DF2."}, {"member": "RhH(CO)4", "note": "Perhaps lower in optB88-vdW and RPBE. The precursor's carbon has no sink in the model's main runs, so any that stays shuts the face, and limits the growth by assumption. A lack of deposition by the precursor alone, or a window's upper end, is therefore no sign that it's stable. In the other limit, if its carbon can also become graphite with no barrier, which may be too easy, the precursor alone first goes on depositing at 75 °C in rev-vdW-DF2.", "rev-vdW-DF2": 348.0, "optB88-vdW": 323.0, "RPBE": 323.0}, {"member": "RhH(PF3)4", "note": "None up to 923 K in RPBE. Perhaps lower in rev-vdW-DF2, r²SCAN+rVV10 and optB88-vdW.", "rev-vdW-DF2": 323.0, "r²SCAN+rVV10": 323.0, "optB88-vdW": 323.0}, {"member": "[RhCl(CO)2]2", "note": "The precursor's carbon has no sink in the model's main runs, so any that stays shuts the face, and limits the growth by assumption. A lack of deposition by the precursor alone, or a window's upper end, is therefore no sign that it's stable. In the other limit, if its carbon can also become graphite with no barrier, which may be too easy, the precursor alone first goes on depositing at 250 °C in rev-vdW-DF2. RhCl3 (which is assumed to be as volatile as RhI3) leaves as fast as its vapour pressure in the model allows at 475 to 650 °C in rev-vdW-DF2; 550 to 650 °C in r²SCAN+rVV10; 525 to 650 °C in optB88-vdW. That rate is an upper bound, and the pressure can be several powers of ten off, so any etching, onset or end of growth there is unsure.", "rev-vdW-DF2": 523.0, "r²SCAN+rVV10": 573.0, "optB88-vdW": 523.0, "RPBE": 423.0}, {"member": "[RhCl(PF3)2]2", "note": "RhCl3 (which is assumed to be as volatile as RhI3) leaves as fast as its vapour pressure in the model allows at 550 to 625 °C in r²SCAN+rVV10; 525 °C in optB88-vdW. That rate is an upper bound, and the pressure can be several powers of ten off, so any etching, onset or end of growth there is unsure.", "rev-vdW-DF2": 648.0, "r²SCAN+rVV10": 698.0, "optB88-vdW": 623.0, "RPBE": 548.0}]}, {"quantity": "the lowest temperature at which one dose of the precursor by itself leaves a C atom a nm² in broken ligands, in K", "methods_and_checks": ["Our own mean-field simulations of thermal ALD on one face of the film, every 25 °C from 50 to 650 °C, with rate constants from plane-wave DFT: rev-vdW-DF2's structures and vibrations, and each functional's single points. The model has only the film's own surface and buries free carbon only where a quantity says so, so it can miss the decomposition that ends a real window. It assumes that by-products never return, so that an uphill cycle can run, that a dose of Si or B limits itself, and that just one layer of a compound film can react in a cycle, and mixes freely. It also assumes that H and a co-reactant's own species don't crowd the precursor's, though in DFT's layers they do. Many windows rest on that, so a note gives rev-vdW-DF2's value with shared crowding where it differs. Each cycle has its own list of steps, whose choice can change a carbon-bearing precursor's growth hundreds of times, and decide whether there is any. A full layer can jam, since a step's products need their whole size in it, which can give a false lack of growth. Growth counts as the film's where it's near its composition, the precursor doesn't go on depositing with its residues, and no one foreign solid stays favoured, with over one atom a nm² of its foreign elements on the face, through all the doses (in unlimited growth, the precursor's) of the last cycle, or of most of the last ones where they swing. One usually is after some dose, so a real film may be impure. Growth doesn't count as self-limited where a longer dose of the precursor, or of a co-reactant with Al or Zn, was found to raise the deposit steeply, to several layers. All four functionals put every checked deposition from a halide, a carbonyl or RuO4 too far uphill, by about half of its enthalpy's mean size, so a lack of growth, or etching, may be false even where they agree. This model missed our pass mark against published processes (70% of each outcome right, and temperatures within 50 K, better than guessing their median and 75% in order). So did an earlier version, whose cases guided its changes. It ran at its own doses, on flat faces, and is fitted to no case, but wasn't built blind to any. Growth counted, self-limited or not, at any temperature that the paper tried, unless one foreign solid stayed favoured. The figures are rev-vdW-DF2's. Its new cases are too few for a pass. Of 6 processes that grew the metal, it grew it in 3, but all of those are just old cases with one more dose. In 6 that grew an oxide or a nitride, it grew no metal, but nothing else either. For 7 precursors, its temperatures of decomposition were a mean 219 K from the published ones (42% of the absolute temperature; +162 K with its sign), or 120 K (23%; +40 K) if their carbon can become graphite, against 85 K for guessing their median. Many of the published ones are only upper bounds, and one is disputed. On the old cases, which are no test of the changes, it grew the metal in 19 of the 24 that did (RPBE in 4, and rev-vdW-DF2 in 2 if every adsorbate crowds every other), and wrongly in 3 of the 11 that didn't. It was off by 78 K (16%; +58 K) in 18 lowest reported temperatures of growth, against 47 K for guessing, and by 267 K (50%; +255 K) in 8 of decomposition, or 126 K (24%; +37 K) with graphite, against 86 K. Temperatures outside 50 to 650 °C count as those ends, and without graphite 9 of the 15 precursors didn't decompose below 650 °C. Most of the processes that grew the metal burn the ligands of Ru, Rh or Ir, and none confirms the model's growth from a chloride, or of a silicide or an aluminide. The model also missed our pass mark on published processes for Co, Cu, Ni, Pt, W and four nitrides, with no silicide or aluminide among them. They were listed beforehand, but the model was then changed after runs on closely related cycles, and a few weren't calculated. In rev-vdW-DF2 it grew the metal in 13 of 15 that did (7 if every adsorbate crowds every other, and 4 in RPBE), though two of those were only a Cu precursor's own decomposition. The count stayed at 13 until more of nitrogen's steps were added, which made it 14, but that came after these results had been seen, so the gain is no test. It grew the metal in just 2 of 12 more that had been set aside as poorer tests. It grew a conducting nitride in 2 of 10 that did, and only from 450 °C. Of 28 that gave an oxide, another nitride or nothing, it wrongly grew the conductor in 11 (4 with that crowding), and nothing in 14. With O₂ or O₃ as the only co-reactant, all 12 processes of Co, Cu, Ni and W really gave oxides, but it gave the metal in 7. It was off by a mean 122 K (23% of the absolute temperature; +89 K with its sign) in 11 lowest reported temperatures of growth, most of all on the nitrides, against 79 K for guessing their median. In 11 temperatures of decomposition, many only bounds and none on Cu or Ni, it was off by 264 K (51%; +264 K), or 135 K (26%; +84 K) with graphite, against 66 K. Those figures count as 650 °C the 2 that didn't grow below that, and the 7 that didn't decompose (1 with graphite)."], "members": [{"member": "Rh(C2H4)2(acac)", "note": "None up to 923 K in RPBE. Perhaps lower in rev-vdW-DF2, r²SCAN+rVV10 and optB88-vdW. Its outcome depends on steps whose tops weren't found. The precursor's carbon has no sink in the model's main runs, so any that stays shuts the face, and limits the growth by assumption. A lack of deposition by the precursor alone, or a window's upper end, is therefore no sign that it's stable. In the other limit, if its carbon can also become graphite with no barrier, which may be too easy, the precursor alone first goes on depositing at 150 °C in rev-vdW-DF2.", "rev-vdW-DF2": 323.0, "r²SCAN+rVV10": 323.0, "optB88-vdW": 323.0}, {"member": "Rh(C2H4)2Cp", "note": "None up to 923 K in RPBE. Perhaps lower in rev-vdW-DF2, r²SCAN+rVV10 and optB88-vdW. Its outcome depends on steps whose tops weren't found. The precursor's carbon has no sink in the model's main runs, so any that stays shuts the face, and limits the growth by assumption. A lack of deposition by the precursor alone, or a window's upper end, is therefore no sign that it's stable. In the other limit, if its carbon can also become graphite with no barrier, which may be too easy, the precursor alone first goes on depositing at 350 °C in rev-vdW-DF2.", "rev-vdW-DF2": 323.0, "r²SCAN+rVV10": 323.0, "optB88-vdW": 323.0}, {"member": "Rh(CH2CHCH2)(CO)2", "note": "Perhaps lower in rev-vdW-DF2, r²SCAN+rVV10, optB88-vdW and RPBE. Its outcome depends on steps whose tops weren't found. The precursor's carbon has no sink in the model's main runs, so any that stays shuts the face, and limits the growth by assumption. A lack of deposition by the precursor alone, or a window's upper end, is therefore no sign that it's stable.", "rev-vdW-DF2": 323.0, "r²SCAN+rVV10": 323.0, "optB88-vdW": 323.0, "RPBE": 323.0}, {"member": "Rh(CH2CHCH2)3", "note": "Perhaps lower in rev-vdW-DF2, r²SCAN+rVV10, optB88-vdW and RPBE. Its outcome depends on steps whose tops weren't found. As the precursor lands, a ligand already lets go of much of its hold on the metal, so its binding includes that, and its first barriers aren't those of the whole molecule. Whether a search finds such a form is partly chance, and can make similar precursors' binding differ by over 2 eV. The precursor's carbon has no sink in the model's main runs, so any that stays shuts the face, and limits the growth by assumption. A lack of deposition by the precursor alone, or a window's upper end, is therefore no sign that it's stable. In the other limit, if its carbon can also become graphite with no barrier, which may be too easy, the precursor alone first goes on depositing at 175 °C in rev-vdW-DF2.", "rev-vdW-DF2": 323.0, "r²SCAN+rVV10": 323.0, "optB88-vdW": 323.0, "RPBE": 323.0}, {"member": "Rh(CH2CHCHCH2)Cp", "note": "Perhaps lower in rev-vdW-DF2, r²SCAN+rVV10, optB88-vdW and RPBE. As the precursor lands, a ligand already lets go of much of its hold on the metal, so its binding includes that, and its first barriers aren't those of the whole molecule. Whether a search finds such a form is partly chance, and can make similar precursors' binding differ by over 2 eV. The precursor's carbon has no sink in the model's main runs, so any that stays shuts the face, and limits the growth by assumption. A lack of deposition by the precursor alone, or a window's upper end, is therefore no sign that it's stable. In the other limit, if its carbon can also become graphite with no barrier, which may be too easy, the precursor alone first goes on depositing at 450 °C in rev-vdW-DF2.", "rev-vdW-DF2": 323.0, "r²SCAN+rVV10": 323.0, "optB88-vdW": 323.0, "RPBE": 323.0}, {"member": "Rh(EtCp)(CO)2", "note": "Perhaps lower in rev-vdW-DF2, r²SCAN+rVV10, optB88-vdW and RPBE. The precursor's carbon has no sink in the model's main runs, so any that stays shuts the face, and limits the growth by assumption. A lack of deposition by the precursor alone, or a window's upper end, is therefore no sign that it's stable. In the other limit, if its carbon can also become graphite with no barrier, which may be too easy, the precursor alone first goes on depositing at 325 °C in rev-vdW-DF2.", "rev-vdW-DF2": 323.0, "r²SCAN+rVV10": 323.0, "optB88-vdW": 323.0, "RPBE": 323.0}, {"member": "Rh(EtCp)(chd)", "note": "None up to 923 K in RPBE. Perhaps lower in rev-vdW-DF2, r²SCAN+rVV10 and optB88-vdW. The precursor's carbon has no sink in the model's main runs, so any that stays shuts the face, and limits the growth by assumption. A lack of deposition by the precursor alone, or a window's upper end, is therefore no sign that it's stable. In the other limit, if its carbon can also become graphite with no barrier, which may be too easy, the precursor alone first goes on depositing at 325 °C in rev-vdW-DF2.", "rev-vdW-DF2": 323.0, "r²SCAN+rVV10": 323.0, "optB88-vdW": 323.0}, {"member": "Rh(EtCp)(cod)", "note": "None up to 923 K in RPBE. Perhaps lower in rev-vdW-DF2, r²SCAN+rVV10 and optB88-vdW. The precursor's carbon has no sink in the model's main runs, so any that stays shuts the face, and limits the growth by assumption. A lack of deposition by the precursor alone, or a window's upper end, is therefore no sign that it's stable. In the other limit, if its carbon can also become graphite with no barrier, which may be too easy, the precursor alone first goes on depositing at 325 °C in rev-vdW-DF2.", "rev-vdW-DF2": 323.0, "r²SCAN+rVV10": 323.0, "optB88-vdW": 323.0}, {"member": "Rh(Me-amd)(CO)2", "note": "Perhaps lower in rev-vdW-DF2, r²SCAN+rVV10, optB88-vdW and RPBE. The precursor's carbon has no sink in the model's main runs, so any that stays shuts the face, and limits the growth by assumption. A lack of deposition by the precursor alone, or a window's upper end, is therefore no sign that it's stable. In the other limit, if its carbon can also become graphite with no barrier, which may be too easy, the precursor alone first goes on depositing at 275 °C in rev-vdW-DF2.", "rev-vdW-DF2": 323.0, "r²SCAN+rVV10": 323.0, "optB88-vdW": 323.0, "RPBE": 323.0}, {"member": "Rh(MeCp)(chd)", "note": "None up to 923 K in RPBE. Perhaps lower in rev-vdW-DF2, r²SCAN+rVV10 and optB88-vdW. The precursor's carbon has no sink in the model's main runs, so any that stays shuts the face, and limits the growth by assumption. A lack of deposition by the precursor alone, or a window's upper end, is therefore no sign that it's stable. In the other limit, if its carbon can also become graphite with no barrier, which may be too easy, the precursor alone first goes on depositing at 375 °C in rev-vdW-DF2.", "rev-vdW-DF2": 323.0, "r²SCAN+rVV10": 323.0, "optB88-vdW": 323.0}, {"member": "Rh(acac)(CO)2", "note": "Perhaps lower in rev-vdW-DF2, r²SCAN+rVV10, optB88-vdW and RPBE. The precursor's carbon has no sink in the model's main runs, so any that stays shuts the face, and limits the growth by assumption. A lack of deposition by the precursor alone, or a window's upper end, is therefore no sign that it's stable. In the other limit, if its carbon can also become graphite with no barrier, which may be too easy, the precursor alone first goes on depositing at 150 °C in rev-vdW-DF2.", "rev-vdW-DF2": 323.0, "r²SCAN+rVV10": 323.0, "optB88-vdW": 323.0, "RPBE": 323.0}, {"member": "Rh(acac)(cod)", "note": "None up to 923 K in RPBE. Perhaps lower in rev-vdW-DF2, r²SCAN+rVV10 and optB88-vdW. Its outcome depends on steps whose tops weren't found. The precursor's carbon has no sink in the model's main runs, so any that stays shuts the face, and limits the growth by assumption. A lack of deposition by the precursor alone, or a window's upper end, is therefore no sign that it's stable. In the other limit, if its carbon can also become graphite with no barrier, which may be too easy, the precursor alone first goes on depositing at 375 °C in rev-vdW-DF2.", "rev-vdW-DF2": 323.0, "r²SCAN+rVV10": 323.0, "optB88-vdW": 323.0}, {"member": "Rh(acac)3", "note": "None up to 923 K in RPBE. Perhaps lower in rev-vdW-DF2, r²SCAN+rVV10 and optB88-vdW. The precursor's carbon has no sink in the model's main runs, so any that stays shuts the face, and limits the growth by assumption. A lack of deposition by the precursor alone, or a window's upper end, is therefore no sign that it's stable. In the other limit, if its carbon can also become graphite with no barrier, which may be too easy, the precursor alone first goes on depositing at 225 °C in rev-vdW-DF2.", "rev-vdW-DF2": 323.0, "r²SCAN+rVV10": 323.0, "optB88-vdW": 323.0}, {"member": "Rh(cod)Cp", "note": "None up to 923 K in RPBE. Perhaps lower in rev-vdW-DF2, r²SCAN+rVV10 and optB88-vdW. The precursor's carbon has no sink in the model's main runs, so any that stays shuts the face, and limits the growth by assumption. A lack of deposition by the precursor alone, or a window's upper end, is therefore no sign that it's stable. In the other limit, if its carbon can also become graphite with no barrier, which may be too easy, the precursor alone first goes on depositing at 375 °C in rev-vdW-DF2.", "rev-vdW-DF2": 323.0, "r²SCAN+rVV10": 323.0, "optB88-vdW": 323.0}, {"member": "Rh(hfac)(CO)2", "note": "Perhaps lower in rev-vdW-DF2 and optB88-vdW. The precursor's carbon has no sink in the model's main runs, so any that stays shuts the face, and limits the growth by assumption. A lack of deposition by the precursor alone, or a window's upper end, is therefore no sign that it's stable. In the other limit, if its carbon can also become graphite with no barrier, which may be too easy, the precursor alone still stops up to 650 °C in rev-vdW-DF2. Other residues, or fragments that don't reach bare C, can still shut the face, so that is no sign of stability either.", "rev-vdW-DF2": 323.0, "r²SCAN+rVV10": 348.0, "optB88-vdW": 323.0, "RPBE": 498.0}, {"member": "RhCp(CO)2", "note": "The precursor's carbon has no sink in the model's main runs, so any that stays shuts the face, and limits the growth by assumption. A lack of deposition by the precursor alone, or a window's upper end, is therefore no sign that it's stable. In the other limit, if its carbon can also become graphite with no barrier, which may be too easy, the precursor alone first goes on depositing at 400 °C in rev-vdW-DF2.", "rev-vdW-DF2": 348.0, "r²SCAN+rVV10": 348.0}, {"member": "RhH(CO)4", "note": "None up to 923 K in rev-vdW-DF2, r²SCAN+rVV10, optB88-vdW and RPBE. The precursor's carbon has no sink in the model's main runs, so any that stays shuts the face, and limits the growth by assumption. A lack of deposition by the precursor alone, or a window's upper end, is therefore no sign that it's stable. In the other limit, if its carbon can also become graphite with no barrier, which may be too easy, the precursor alone first goes on depositing at 75 °C in rev-vdW-DF2."}, {"member": "[RhCl(CO)2]2", "note": "None up to 923 K in rev-vdW-DF2, r²SCAN+rVV10, optB88-vdW and RPBE. The precursor's carbon has no sink in the model's main runs, so any that stays shuts the face, and limits the growth by assumption. A lack of deposition by the precursor alone, or a window's upper end, is therefore no sign that it's stable. In the other limit, if its carbon can also become graphite with no barrier, which may be too easy, the precursor alone first goes on depositing at 250 °C in rev-vdW-DF2. RhCl3 (which is assumed to be as volatile as RhI3) leaves as fast as its vapour pressure in the model allows at 475 to 650 °C in rev-vdW-DF2; 550 to 650 °C in r²SCAN+rVV10; 525 to 650 °C in optB88-vdW. That rate is an upper bound, and the pressure can be several powers of ten off, so any etching, onset or end of growth there is unsure."}]}, {"quantity": "the lowest temperature at which the precursor by itself goes on depositing if its carbon can also become graphite with no barrier, in K", "methods_and_checks": ["Our own mean-field simulations of thermal ALD on one face of the film, every 25 °C from 50 to 650 °C, with rate constants from plane-wave DFT: rev-vdW-DF2's structures and vibrations, and each functional's single points. The model has only the film's own surface and buries free carbon only where a quantity says so, so it can miss the decomposition that ends a real window. It assumes that by-products never return, so that an uphill cycle can run, that a dose of Si or B limits itself, and that just one layer of a compound film can react in a cycle, and mixes freely. It also assumes that H and a co-reactant's own species don't crowd the precursor's, though in DFT's layers they do. Many windows rest on that, so a note gives rev-vdW-DF2's value with shared crowding where it differs. Each cycle has its own list of steps, whose choice can change a carbon-bearing precursor's growth hundreds of times, and decide whether there is any. A full layer can jam, since a step's products need their whole size in it, which can give a false lack of growth. Growth counts as the film's where it's near its composition, the precursor doesn't go on depositing with its residues, and no one foreign solid stays favoured, with over one atom a nm² of its foreign elements on the face, through all the doses (in unlimited growth, the precursor's) of the last cycle, or of most of the last ones where they swing. One usually is after some dose, so a real film may be impure. Growth doesn't count as self-limited where a longer dose of the precursor, or of a co-reactant with Al or Zn, was found to raise the deposit steeply, to several layers. All four functionals put every checked deposition from a halide, a carbonyl or RuO4 too far uphill, by about half of its enthalpy's mean size, so a lack of growth, or etching, may be false even where they agree. This model missed our pass mark against published processes (70% of each outcome right, and temperatures within 50 K, better than guessing their median and 75% in order). So did an earlier version, whose cases guided its changes. It ran at its own doses, on flat faces, and is fitted to no case, but wasn't built blind to any. Growth counted, self-limited or not, at any temperature that the paper tried, unless one foreign solid stayed favoured. The figures are rev-vdW-DF2's. Its new cases are too few for a pass. Of 6 processes that grew the metal, it grew it in 3, but all of those are just old cases with one more dose. In 6 that grew an oxide or a nitride, it grew no metal, but nothing else either. For 7 precursors, its temperatures of decomposition were a mean 219 K from the published ones (42% of the absolute temperature; +162 K with its sign), or 120 K (23%; +40 K) if their carbon can become graphite, against 85 K for guessing their median. Many of the published ones are only upper bounds, and one is disputed. On the old cases, which are no test of the changes, it grew the metal in 19 of the 24 that did (RPBE in 4, and rev-vdW-DF2 in 2 if every adsorbate crowds every other), and wrongly in 3 of the 11 that didn't. It was off by 78 K (16%; +58 K) in 18 lowest reported temperatures of growth, against 47 K for guessing, and by 267 K (50%; +255 K) in 8 of decomposition, or 126 K (24%; +37 K) with graphite, against 86 K. Temperatures outside 50 to 650 °C count as those ends, and without graphite 9 of the 15 precursors didn't decompose below 650 °C. Most of the processes that grew the metal burn the ligands of Ru, Rh or Ir, and none confirms the model's growth from a chloride, or of a silicide or an aluminide. The model also missed our pass mark on published processes for Co, Cu, Ni, Pt, W and four nitrides, with no silicide or aluminide among them. They were listed beforehand, but the model was then changed after runs on closely related cycles, and a few weren't calculated. In rev-vdW-DF2 it grew the metal in 13 of 15 that did (7 if every adsorbate crowds every other, and 4 in RPBE), though two of those were only a Cu precursor's own decomposition. The count stayed at 13 until more of nitrogen's steps were added, which made it 14, but that came after these results had been seen, so the gain is no test. It grew the metal in just 2 of 12 more that had been set aside as poorer tests. It grew a conducting nitride in 2 of 10 that did, and only from 450 °C. Of 28 that gave an oxide, another nitride or nothing, it wrongly grew the conductor in 11 (4 with that crowding), and nothing in 14. With O₂ or O₃ as the only co-reactant, all 12 processes of Co, Cu, Ni and W really gave oxides, but it gave the metal in 7. It was off by a mean 122 K (23% of the absolute temperature; +89 K with its sign) in 11 lowest reported temperatures of growth, most of all on the nitrides, against 79 K for guessing their median. In 11 temperatures of decomposition, many only bounds and none on Cu or Ni, it was off by 264 K (51%; +264 K), or 135 K (26%; +84 K) with graphite, against 66 K. Those figures count as 650 °C the 2 that didn't grow below that, and the 7 that didn't decompose (1 with graphite)."], "members": [{"member": "Rh(C2H4)2(acac)", "note": "No temperature can be given in RPBE. Its outcome depends on steps whose tops weren't found. The precursor's carbon has no sink in the model's main runs, so any that stays shuts the face, and limits the growth by assumption. A lack of deposition by the precursor alone, or a window's upper end, is therefore no sign that it's stable. In the other limit, if its carbon can also become graphite with no barrier, which may be too easy, the precursor alone first goes on depositing at 150 °C in rev-vdW-DF2.", "rev-vdW-DF2": 423.0, "r²SCAN+rVV10": 448.0, "optB88-vdW": 423.0}, {"member": "Rh(C2H4)2Cp", "note": "No temperature can be given in RPBE. Its outcome depends on steps whose tops weren't found. The precursor's carbon has no sink in the model's main runs, so any that stays shuts the face, and limits the growth by assumption. A lack of deposition by the precursor alone, or a window's upper end, is therefore no sign that it's stable. In the other limit, if its carbon can also become graphite with no barrier, which may be too easy, the precursor alone first goes on depositing at 350 °C in rev-vdW-DF2.", "rev-vdW-DF2": 623.0, "r²SCAN+rVV10": 648.0, "optB88-vdW": 648.0}, {"member": "Rh(CH2CHCH2)(CO)2", "note": "Its outcome depends on steps whose tops weren't found. The precursor's carbon has no sink in the model's main runs, so any that stays shuts the face, and limits the growth by assumption. A lack of deposition by the precursor alone, or a window's upper end, is therefore no sign that it's stable.", "rev-vdW-DF2": 473.0, "r²SCAN+rVV10": 498.0, "optB88-vdW": 448.0, "RPBE": 448.0}, {"member": "Rh(CH2CHCH2)3", "note": "Its outcome depends on steps whose tops weren't found. As the precursor lands, a ligand already lets go of much of its hold on the metal, so its binding includes that, and its first barriers aren't those of the whole molecule. Whether a search finds such a form is partly chance, and can make similar precursors' binding differ by over 2 eV. The precursor's carbon has no sink in the model's main runs, so any that stays shuts the face, and limits the growth by assumption. A lack of deposition by the precursor alone, or a window's upper end, is therefore no sign that it's stable. In the other limit, if its carbon can also become graphite with no barrier, which may be too easy, the precursor alone first goes on depositing at 175 °C in rev-vdW-DF2.", "rev-vdW-DF2": 448.0, "r²SCAN+rVV10": 473.0, "optB88-vdW": 448.0, "RPBE": 423.0}, {"member": "Rh(CH2CHCHCH2)Cp", "note": "As the precursor lands, a ligand already lets go of much of its hold on the metal, so its binding includes that, and its first barriers aren't those of the whole molecule. Whether a search finds such a form is partly chance, and can make similar precursors' binding differ by over 2 eV. The precursor's carbon has no sink in the model's main runs, so any that stays shuts the face, and limits the growth by assumption. A lack of deposition by the precursor alone, or a window's upper end, is therefore no sign that it's stable. In the other limit, if its carbon can also become graphite with no barrier, which may be too easy, the precursor alone first goes on depositing at 450 °C in rev-vdW-DF2.", "rev-vdW-DF2": 723.0, "r²SCAN+rVV10": 773.0, "optB88-vdW": 723.0, "RPBE": 648.0}, {"member": "Rh(EtCp)(CO)2", "note": "With shared crowding, 498 K. The precursor's carbon has no sink in the model's main runs, so any that stays shuts the face, and limits the growth by assumption. A lack of deposition by the precursor alone, or a window's upper end, is therefore no sign that it's stable. In the other limit, if its carbon can also become graphite with no barrier, which may be too easy, the precursor alone first goes on depositing at 325 °C in rev-vdW-DF2.", "rev-vdW-DF2": 598.0, "r²SCAN+rVV10": 648.0, "optB88-vdW": 498.0, "RPBE": 348.0}, {"member": "Rh(EtCp)(chd)", "note": "No temperature can be given in RPBE. The precursor's carbon has no sink in the model's main runs, so any that stays shuts the face, and limits the growth by assumption. A lack of deposition by the precursor alone, or a window's upper end, is therefore no sign that it's stable. In the other limit, if its carbon can also become graphite with no barrier, which may be too easy, the precursor alone first goes on depositing at 325 °C in rev-vdW-DF2.", "rev-vdW-DF2": 598.0, "r²SCAN+rVV10": 623.0, "optB88-vdW": 598.0}, {"member": "Rh(EtCp)(cod)", "note": "No temperature can be given in RPBE. The precursor's carbon has no sink in the model's main runs, so any that stays shuts the face, and limits the growth by assumption. A lack of deposition by the precursor alone, or a window's upper end, is therefore no sign that it's stable. In the other limit, if its carbon can also become graphite with no barrier, which may be too easy, the precursor alone first goes on depositing at 325 °C in rev-vdW-DF2.", "rev-vdW-DF2": 598.0, "r²SCAN+rVV10": 623.0, "optB88-vdW": 623.0}, {"member": "Rh(Me-amd)(CO)2", "note": "The precursor's carbon has no sink in the model's main runs, so any that stays shuts the face, and limits the growth by assumption. A lack of deposition by the precursor alone, or a window's upper end, is therefore no sign that it's stable. In the other limit, if its carbon can also become graphite with no barrier, which may be too easy, the precursor alone first goes on depositing at 275 °C in rev-vdW-DF2.", "rev-vdW-DF2": 548.0, "r²SCAN+rVV10": 573.0, "optB88-vdW": 548.0}, {"member": "Rh(MeCp)(chd)", "note": "No temperature can be given in RPBE. The precursor's carbon has no sink in the model's main runs, so any that stays shuts the face, and limits the growth by assumption. A lack of deposition by the precursor alone, or a window's upper end, is therefore no sign that it's stable. In the other limit, if its carbon can also become graphite with no barrier, which may be too easy, the precursor alone first goes on depositing at 375 °C in rev-vdW-DF2.", "rev-vdW-DF2": 648.0, "r²SCAN+rVV10": 673.0, "optB88-vdW": 648.0}, {"member": "Rh(acac)(CO)2", "note": "The precursor's carbon has no sink in the model's main runs, so any that stays shuts the face, and limits the growth by assumption. A lack of deposition by the precursor alone, or a window's upper end, is therefore no sign that it's stable. In the other limit, if its carbon can also become graphite with no barrier, which may be too easy, the precursor alone first goes on depositing at 150 °C in rev-vdW-DF2.", "rev-vdW-DF2": 423.0, "r²SCAN+rVV10": 448.0, "optB88-vdW": 423.0, "RPBE": 423.0}, {"member": "Rh(acac)(cod)", "note": "No temperature can be given in RPBE. Its outcome depends on steps whose tops weren't found. The precursor's carbon has no sink in the model's main runs, so any that stays shuts the face, and limits the growth by assumption. A lack of deposition by the precursor alone, or a window's upper end, is therefore no sign that it's stable. In the other limit, if its carbon can also become graphite with no barrier, which may be too easy, the precursor alone first goes on depositing at 375 °C in rev-vdW-DF2.", "rev-vdW-DF2": 648.0, "r²SCAN+rVV10": 673.0, "optB88-vdW": 723.0}, {"member": "Rh(acac)3", "note": "No temperature can be given in RPBE. The precursor's carbon has no sink in the model's main runs, so any that stays shuts the face, and limits the growth by assumption. A lack of deposition by the precursor alone, or a window's upper end, is therefore no sign that it's stable. In the other limit, if its carbon can also become graphite with no barrier, which may be too easy, the precursor alone first goes on depositing at 225 °C in rev-vdW-DF2.", "rev-vdW-DF2": 498.0, "r²SCAN+rVV10": 498.0, "optB88-vdW": 473.0}, {"member": "Rh(cod)Cp", "note": "No temperature can be given in RPBE. The precursor's carbon has no sink in the model's main runs, so any that stays shuts the face, and limits the growth by assumption. A lack of deposition by the precursor alone, or a window's upper end, is therefore no sign that it's stable. In the other limit, if its carbon can also become graphite with no barrier, which may be too easy, the precursor alone first goes on depositing at 375 °C in rev-vdW-DF2.", "rev-vdW-DF2": 648.0, "r²SCAN+rVV10": 673.0, "optB88-vdW": 673.0}, {"member": "Rh(hfac)(CO)2", "note": "No temperature can be given in rev-vdW-DF2, r²SCAN+rVV10, optB88-vdW and RPBE. The precursor's carbon has no sink in the model's main runs, so any that stays shuts the face, and limits the growth by assumption. A lack of deposition by the precursor alone, or a window's upper end, is therefore no sign that it's stable. In the other limit, if its carbon can also become graphite with no barrier, which may be too easy, the precursor alone still stops up to 650 °C in rev-vdW-DF2. Other residues, or fragments that don't reach bare C, can still shut the face, so that is no sign of stability either."}, {"member": "RhCp(CO)2", "note": "The precursor's carbon has no sink in the model's main runs, so any that stays shuts the face, and limits the growth by assumption. A lack of deposition by the precursor alone, or a window's upper end, is therefore no sign that it's stable. In the other limit, if its carbon can also become graphite with no barrier, which may be too easy, the precursor alone first goes on depositing at 400 °C in rev-vdW-DF2.", "rev-vdW-DF2": 673.0, "r²SCAN+rVV10": 673.0, "optB88-vdW": 673.0, "RPBE": 598.0}, {"member": "RhH(CO)4", "note": "Perhaps lower in optB88-vdW and RPBE. The precursor's carbon has no sink in the model's main runs, so any that stays shuts the face, and limits the growth by assumption. A lack of deposition by the precursor alone, or a window's upper end, is therefore no sign that it's stable. In the other limit, if its carbon can also become graphite with no barrier, which may be too easy, the precursor alone first goes on depositing at 75 °C in rev-vdW-DF2.", "rev-vdW-DF2": 348.0, "optB88-vdW": 323.0, "RPBE": 323.0}, {"member": "[RhCl(CO)2]2", "note": "The precursor's carbon has no sink in the model's main runs, so any that stays shuts the face, and limits the growth by assumption. A lack of deposition by the precursor alone, or a window's upper end, is therefore no sign that it's stable. In the other limit, if its carbon can also become graphite with no barrier, which may be too easy, the precursor alone first goes on depositing at 250 °C in rev-vdW-DF2. RhCl3 (which is assumed to be as volatile as RhI3) leaves as fast as its vapour pressure in the model allows at 475 to 650 °C in rev-vdW-DF2; 550 to 650 °C in r²SCAN+rVV10; 525 to 650 °C in optB88-vdW. That rate is an upper bound, and the pressure can be several powers of ten off, so any etching, onset or end of growth there is unsure.", "rev-vdW-DF2": 523.0, "r²SCAN+rVV10": 573.0, "optB88-vdW": 523.0, "RPBE": 423.0}]}, {"quantity": "the width of the film's window of self-limited growth up to 400 °C, in K (25 for each temperature in it)", "methods_and_checks": ["Our own mean-field simulations of thermal ALD on one face of the film, every 25 °C from 50 to 650 °C, with rate constants from plane-wave DFT: rev-vdW-DF2's structures and vibrations, and each functional's single points. The model has only the film's own surface and buries free carbon only where a quantity says so, so it can miss the decomposition that ends a real window. It assumes that by-products never return, so that an uphill cycle can run, that a dose of Si or B limits itself, and that just one layer of a compound film can react in a cycle, and mixes freely. It also assumes that H and a co-reactant's own species don't crowd the precursor's, though in DFT's layers they do. Many windows rest on that, so a note gives rev-vdW-DF2's value with shared crowding where it differs. Each cycle has its own list of steps, whose choice can change a carbon-bearing precursor's growth hundreds of times, and decide whether there is any. A full layer can jam, since a step's products need their whole size in it, which can give a false lack of growth. Growth counts as the film's where it's near its composition, the precursor doesn't go on depositing with its residues, and no one foreign solid stays favoured, with over one atom a nm² of its foreign elements on the face, through all the doses (in unlimited growth, the precursor's) of the last cycle, or of most of the last ones where they swing. One usually is after some dose, so a real film may be impure. Growth doesn't count as self-limited where a longer dose of the precursor, or of a co-reactant with Al or Zn, was found to raise the deposit steeply, to several layers. All four functionals put every checked deposition from a halide, a carbonyl or RuO4 too far uphill, by about half of its enthalpy's mean size, so a lack of growth, or etching, may be false even where they agree. This model missed our pass mark against published processes (70% of each outcome right, and temperatures within 50 K, better than guessing their median and 75% in order). So did an earlier version, whose cases guided its changes. It ran at its own doses, on flat faces, and is fitted to no case, but wasn't built blind to any. Growth counted, self-limited or not, at any temperature that the paper tried, unless one foreign solid stayed favoured. The figures are rev-vdW-DF2's. Its new cases are too few for a pass. Of 6 processes that grew the metal, it grew it in 3, but all of those are just old cases with one more dose. In 6 that grew an oxide or a nitride, it grew no metal, but nothing else either. For 7 precursors, its temperatures of decomposition were a mean 219 K from the published ones (42% of the absolute temperature; +162 K with its sign), or 120 K (23%; +40 K) if their carbon can become graphite, against 85 K for guessing their median. Many of the published ones are only upper bounds, and one is disputed. On the old cases, which are no test of the changes, it grew the metal in 19 of the 24 that did (RPBE in 4, and rev-vdW-DF2 in 2 if every adsorbate crowds every other), and wrongly in 3 of the 11 that didn't. It was off by 78 K (16%; +58 K) in 18 lowest reported temperatures of growth, against 47 K for guessing, and by 267 K (50%; +255 K) in 8 of decomposition, or 126 K (24%; +37 K) with graphite, against 86 K. Temperatures outside 50 to 650 °C count as those ends, and without graphite 9 of the 15 precursors didn't decompose below 650 °C. Most of the processes that grew the metal burn the ligands of Ru, Rh or Ir, and none confirms the model's growth from a chloride, or of a silicide or an aluminide. The model also missed our pass mark on published processes for Co, Cu, Ni, Pt, W and four nitrides, with no silicide or aluminide among them. They were listed beforehand, but the model was then changed after runs on closely related cycles, and a few weren't calculated. In rev-vdW-DF2 it grew the metal in 13 of 15 that did (7 if every adsorbate crowds every other, and 4 in RPBE), though two of those were only a Cu precursor's own decomposition. The count stayed at 13 until more of nitrogen's steps were added, which made it 14, but that came after these results had been seen, so the gain is no test. It grew the metal in just 2 of 12 more that had been set aside as poorer tests. It grew a conducting nitride in 2 of 10 that did, and only from 450 °C. Of 28 that gave an oxide, another nitride or nothing, it wrongly grew the conductor in 11 (4 with that crowding), and nothing in 14. With O₂ or O₃ as the only co-reactant, all 12 processes of Co, Cu, Ni and W really gave oxides, but it gave the metal in 7. It was off by a mean 122 K (23% of the absolute temperature; +89 K with its sign) in 11 lowest reported temperatures of growth, most of all on the nitrides, against 79 K for guessing their median. In 11 temperatures of decomposition, many only bounds and none on Cu or Ni, it was off by 264 K (51%; +264 K), or 135 K (26%; +84 K) with graphite, against 66 K. Those figures count as 650 °C the 2 that didn't grow below that, and the 7 that didn't decompose (1 with graphite)."], "members": [{"member": "Rh(C2H4)2(acac)", "note": "With shared crowding, 50 K. The precursor's own deposition leaves 50 K of rev-vdW-DF2's window if its carbon can also become graphite with no barrier. At 275 °C rev-vdW-DF2 favours solid C after Rh(C2H4)2(acac), by 1.02 eV an atom; and RhO2 after O3, by 1.21 eV an atom. The model keeps such atoms on top, for another dose to remove, so a real film may be less pure, or that solid. Its outcome depends on steps whose tops weren't found. The precursor's carbon has no sink in the model's main runs, so any that stays shuts the face, and limits the growth by assumption. A lack of deposition by the precursor alone, or a window's upper end, is therefore no sign that it's stable. In the other limit, if its carbon can also become graphite with no barrier, which may be too easy, the precursor alone first goes on depositing at 150 °C in rev-vdW-DF2. RhO2 leaves as fast as its vapour pressure in the model allows at 350 °C in RPBE. That rate is an upper bound, and the pressure can be several powers of ten off, so any etching, onset or end of growth there is unsure. ", "rev-vdW-DF2": 300.0, "r²SCAN+rVV10": 275.0, "optB88-vdW": 275.0, "RPBE": 0.0}, {"member": "Rh(C2H4)2Cp", "note": "With shared crowding, 0 K. The precursor's own deposition leaves 225 K of rev-vdW-DF2's window if its carbon can also become graphite with no barrier. At 275 °C rev-vdW-DF2 favours solid C after Rh(C2H4)2Cp, by 0.69 eV an atom; and RhO2 after O3, by 1.21 eV an atom. The model keeps such atoms on top, for another dose to remove, so a real film may be less pure, or that solid. Its outcome depends on steps whose tops weren't found. The precursor's carbon has no sink in the model's main runs, so any that stays shuts the face, and limits the growth by assumption. A lack of deposition by the precursor alone, or a window's upper end, is therefore no sign that it's stable. In the other limit, if its carbon can also become graphite with no barrier, which may be too easy, the precursor alone first goes on depositing at 350 °C in rev-vdW-DF2. RhO2 leaves as fast as its vapour pressure in the model allows at 350 °C in RPBE. That rate is an upper bound, and the pressure can be several powers of ten off, so any etching, onset or end of growth there is unsure.", "rev-vdW-DF2": 275.0, "r²SCAN+rVV10": 225.0, "optB88-vdW": 275.0, "RPBE": 0.0}, {"member": "Rh(CH2CHCH2)(CO)2", "note": "With shared crowding, 0 K. The precursor's own deposition leaves 25 K of rev-vdW-DF2's window if its carbon can also become graphite with no barrier. The model keeps such atoms on top, for another dose to remove, so a real film may be less pure, or that solid. Its outcome depends on steps whose tops weren't found. The precursor's carbon has no sink in the model's main runs, so any that stays shuts the face, and limits the growth by assumption. A lack of deposition by the precursor alone, or a window's upper end, is therefore no sign that it's stable.", "RPBE": 0.0}, {"member": "Rh(CH2CHCH2)3", "note": "With shared crowding, 0 K. The precursor's own deposition leaves 0 K of rev-vdW-DF2's window if its carbon can also become graphite with no barrier. At 325 °C rev-vdW-DF2 favours solid C after Rh(CH2CHCH2)3, by 1.14 eV an atom; and RhO2 after O3, by 1.15 eV an atom. The model keeps such atoms on top, for another dose to remove, so a real film may be less pure, or that solid. Its outcome depends on steps whose tops weren't found. As the precursor lands, a ligand already lets go of much of its hold on the metal, so its binding includes that, and its first barriers aren't those of the whole molecule. Whether a search finds such a form is partly chance, and can make similar precursors' binding differ by over 2 eV. The precursor's carbon has no sink in the model's main runs, so any that stays shuts the face, and limits the growth by assumption. A lack of deposition by the precursor alone, or a window's upper end, is therefore no sign that it's stable. In the other limit, if its carbon can also become graphite with no barrier, which may be too easy, the precursor alone first goes on depositing at 175 °C in rev-vdW-DF2. At 175 °C in rev-vdW-DF2 the cycles don't settle, but swing, and their mean is given. Such swings need the model's uniform layer, and may not be real.", "rev-vdW-DF2": 175.0, "r²SCAN+rVV10": 175.0, "RPBE": 225.0}, {"member": "Rh(CH2CHCHCH2)Cp", "note": "With shared crowding, 0 K. At 275 °C rev-vdW-DF2 favours solid C after Rh(CH2CHCHCH2)Cp, by 0.90 eV an atom; and RhO2 after O3, by 1.21 eV an atom. The model keeps such atoms on top, for another dose to remove, so a real film may be less pure, or that solid. As the precursor lands, a ligand already lets go of much of its hold on the metal, so its binding includes that, and its first barriers aren't those of the whole molecule. Whether a search finds such a form is partly chance, and can make similar precursors' binding differ by over 2 eV. The precursor's carbon has no sink in the model's main runs, so any that stays shuts the face, and limits the growth by assumption. A lack of deposition by the precursor alone, or a window's upper end, is therefore no sign that it's stable. In the other limit, if its carbon can also become graphite with no barrier, which may be too easy, the precursor alone first goes on depositing at 450 °C in rev-vdW-DF2.", "rev-vdW-DF2": 300.0, "r²SCAN+rVV10": 250.0, "optB88-vdW": 225.0, "RPBE": 275.0}, {"member": "Rh(EtCp)(CO)2", "note": "With shared crowding, 50 K. At 275 °C rev-vdW-DF2 favours solid C after Rh(EtCp)(CO)2, by 0.89 eV an atom; and RhO2 after O3, by 1.21 eV an atom. The model keeps such atoms on top, for another dose to remove, so a real film may be less pure, or that solid. The precursor's carbon has no sink in the model's main runs, so any that stays shuts the face, and limits the growth by assumption. A lack of deposition by the precursor alone, or a window's upper end, is therefore no sign that it's stable. In the other limit, if its carbon can also become graphite with no barrier, which may be too easy, the precursor alone first goes on depositing at 325 °C in rev-vdW-DF2.", "rev-vdW-DF2": 275.0, "r²SCAN+rVV10": 250.0, "optB88-vdW": 125.0, "RPBE": 0.0}, {"member": "Rh(EtCp)(chd)", "note": "With shared crowding, 0 K. The precursor's own deposition leaves 150 K of rev-vdW-DF2's window if its carbon can also become graphite with no barrier. At 300 °C rev-vdW-DF2 favours solid C after Rh(EtCp)(chd), by 0.72 eV an atom; and RhO2 after O3, by 1.18 eV an atom. The model keeps such atoms on top, for another dose to remove, so a real film may be less pure, or that solid. The precursor's carbon has no sink in the model's main runs, so any that stays shuts the face, and limits the growth by assumption. A lack of deposition by the precursor alone, or a window's upper end, is therefore no sign that it's stable. In the other limit, if its carbon can also become graphite with no barrier, which may be too easy, the precursor alone first goes on depositing at 325 °C in rev-vdW-DF2. RhO2 leaves as fast as its vapour pressure in the model allows at 350 °C in RPBE. That rate is an upper bound, and the pressure can be several powers of ten off, so any etching, onset or end of growth there is unsure.", "rev-vdW-DF2": 250.0, "r²SCAN+rVV10": 225.0, "optB88-vdW": 225.0, "RPBE": 0.0}, {"member": "Rh(EtCp)(cod)", "note": "With shared crowding, 0 K. The precursor's own deposition leaves 125 K of rev-vdW-DF2's window if its carbon can also become graphite with no barrier. At 300 °C rev-vdW-DF2 favours solid C after Rh(EtCp)(cod), by 0.74 eV an atom; and RhO2 after O3, by 1.18 eV an atom. The model keeps such atoms on top, for another dose to remove, so a real film may be less pure, or that solid. The precursor's carbon has no sink in the model's main runs, so any that stays shuts the face, and limits the growth by assumption. A lack of deposition by the precursor alone, or a window's upper end, is therefore no sign that it's stable. In the other limit, if its carbon can also become graphite with no barrier, which may be too easy, the precursor alone first goes on depositing at 325 °C in rev-vdW-DF2. RhO2 leaves as fast as its vapour pressure in the model allows at 350 °C in RPBE. That rate is an upper bound, and the pressure can be several powers of ten off, so any etching, onset or end of growth there is unsure.", "rev-vdW-DF2": 225.0, "r²SCAN+rVV10": 175.0, "RPBE": 0.0}, {"member": "Rh(Me-amd)(CO)2", "note": "With shared crowding, 0 K. At 300 °C, in most or all of the last cycles, rev-vdW-DF2 favours solid C after Rh(Me-amd)(CO)2, by 0.95 eV an atom; and RhO2 after O3, by 1.18 eV an atom. The model keeps such atoms on top, for another dose to remove, so a real film may be less pure, or that solid. The precursor's carbon has no sink in the model's main runs, so any that stays shuts the face, and limits the growth by assumption. A lack of deposition by the precursor alone, or a window's upper end, is therefore no sign that it's stable. In the other limit, if its carbon can also become graphite with no barrier, which may be too easy, the precursor alone first goes on depositing at 275 °C in rev-vdW-DF2. Only thresholds tell the two apart, so it may still rise in step with the dose. At 275 to 300 °C in optB88-vdW the cycles don't settle, but swing, and their mean is given. Such swings need the model's uniform layer, and may not be real.", "r²SCAN+rVV10": 0.0, "optB88-vdW": 0.0}, {"member": "Rh(MeCp)(chd)", "note": "With shared crowding, 0 K. At 300 °C rev-vdW-DF2 favours solid C after Rh(MeCp)(chd), by 0.78 eV an atom; and RhO2 after O3, by 1.18 eV an atom. The model keeps such atoms on top, for another dose to remove, so a real film may be less pure, or that solid. The precursor's carbon has no sink in the model's main runs, so any that stays shuts the face, and limits the growth by assumption. A lack of deposition by the precursor alone, or a window's upper end, is therefore no sign that it's stable. In the other limit, if its carbon can also become graphite with no barrier, which may be too easy, the precursor alone first goes on depositing at 375 °C in rev-vdW-DF2. RhO2 leaves as fast as its vapour pressure in the model allows at 350 °C in RPBE. That rate is an upper bound, and the pressure can be several powers of ten off, so any etching, onset or end of growth there is unsure. At 175 °C in optB88-vdW the cycles don't settle, but swing, and their mean is given. Such swings need the model's uniform layer, and may not be real.", "rev-vdW-DF2": 250.0, "optB88-vdW": 225.0, "RPBE": 0.0}, {"member": "Rh(acac)(CO)2", "note": "With shared crowding, 0 K. The precursor's own deposition leaves 50 K of rev-vdW-DF2's window if its carbon can also become graphite with no barrier. The model keeps such atoms on top, for another dose to remove, so a real film may be less pure, or that solid. The precursor's carbon has no sink in the model's main runs, so any that stays shuts the face, and limits the growth by assumption. A lack of deposition by the precursor alone, or a window's upper end, is therefore no sign that it's stable. In the other limit, if its carbon can also become graphite with no barrier, which may be too easy, the precursor alone first goes on depositing at 150 °C in rev-vdW-DF2.", "optB88-vdW": 125.0, "RPBE": 225.0}, {"member": "Rh(acac)(cod)", "note": "With shared crowding, 0 K. At 300 °C rev-vdW-DF2 favours solid C after Rh(acac)(cod), by 0.84 eV an atom; and RhO2 after O3, by 1.18 eV an atom. The model keeps such atoms on top, for another dose to remove, so a real film may be less pure, or that solid. Its outcome depends on steps whose tops weren't found. The precursor's carbon has no sink in the model's main runs, so any that stays shuts the face, and limits the growth by assumption. A lack of deposition by the precursor alone, or a window's upper end, is therefore no sign that it's stable. In the other limit, if its carbon can also become graphite with no barrier, which may be too easy, the precursor alone first goes on depositing at 375 °C in rev-vdW-DF2. RhO2 leaves as fast as its vapour pressure in the model allows at 350 °C in RPBE. That rate is an upper bound, and the pressure can be several powers of ten off, so any etching, onset or end of growth there is unsure.", "rev-vdW-DF2": 250.0, "r²SCAN+rVV10": 225.0, "RPBE": 0.0}, {"member": "Rh(acac)3", "note": "With shared crowding, 0 K. The precursor's own deposition leaves 50 K of rev-vdW-DF2's window if its carbon can also become graphite with no barrier. At 300 °C rev-vdW-DF2 favours solid C after Rh(acac)3, by 0.93 eV an atom; and RhO2 after O3, by 1.18 eV an atom. The model keeps such atoms on top, for another dose to remove, so a real film may be less pure, or that solid. The precursor's carbon has no sink in the model's main runs, so any that stays shuts the face, and limits the growth by assumption. A lack of deposition by the precursor alone, or a window's upper end, is therefore no sign that it's stable. In the other limit, if its carbon can also become graphite with no barrier, which may be too easy, the precursor alone first goes on depositing at 225 °C in rev-vdW-DF2. RhO2 leaves as fast as its vapour pressure in the model allows at 350 °C in RPBE. That rate is an upper bound, and the pressure can be several powers of ten off, so any etching, onset or end of growth there is unsure.", "rev-vdW-DF2": 250.0, "r²SCAN+rVV10": 225.0, "optB88-vdW": 250.0, "RPBE": 0.0}, {"member": "Rh(cod)Cp", "note": "With shared crowding, 0 K. The precursor's own deposition leaves 125 K of rev-vdW-DF2's window if its carbon can also become graphite with no barrier. At 325 °C rev-vdW-DF2 favours solid C after Rh(cod)Cp, by 0.88 eV an atom; and RhO2 after O3, by 1.15 eV an atom. The model keeps such atoms on top, for another dose to remove, so a real film may be less pure, or that solid. The precursor's carbon has no sink in the model's main runs, so any that stays shuts the face, and limits the growth by assumption. A lack of deposition by the precursor alone, or a window's upper end, is therefore no sign that it's stable. In the other limit, if its carbon can also become graphite with no barrier, which may be too easy, the precursor alone first goes on depositing at 375 °C in rev-vdW-DF2. RhO2 leaves as fast as its vapour pressure in the model allows at 350 °C in RPBE. That rate is an upper bound, and the pressure can be several powers of ten off, so any etching, onset or end of growth there is unsure.", "rev-vdW-DF2": 175.0, "r²SCAN+rVV10": 150.0, "optB88-vdW": 175.0, "RPBE": 0.0}, {"member": "Rh(hfac)(CO)2", "note": "With shared crowding, 0 K. At 400 °C rev-vdW-DF2 favours solid C after Rh(hfac)(CO)2, by 0.03 eV an atom; and RhO2 after O3, by 1.05 eV an atom. The model keeps such atoms on top, for another dose to remove, so a real film may be less pure, or that solid. The precursor's carbon has no sink in the model's main runs, so any that stays shuts the face, and limits the growth by assumption. A lack of deposition by the precursor alone, or a window's upper end, is therefore no sign that it's stable. In the other limit, if its carbon can also become graphite with no barrier, which may be too easy, the precursor alone still stops up to 650 °C in rev-vdW-DF2. Other residues, or fragments that don't reach bare C, can still shut the face, so that is no sign of stability either. RhO2 leaves as fast as its vapour pressure in the model allows at 350 °C in RPBE. That rate is an upper bound, and the pressure can be several powers of ten off, so any etching, onset or end of growth there is unsure.", "RPBE": 0.0}, {"member": "RhCp(CO)2", "note": "With shared crowding, 0 K. At 275 °C rev-vdW-DF2 favours solid C after RhCp(CO)2, by 0.88 eV an atom; and RhO2 after O3, by 1.21 eV an atom. The model keeps such atoms on top, for another dose to remove, so a real film may be less pure, or that solid. The precursor's carbon has no sink in the model's main runs, so any that stays shuts the face, and limits the growth by assumption. A lack of deposition by the precursor alone, or a window's upper end, is therefore no sign that it's stable. In the other limit, if its carbon can also become graphite with no barrier, which may be too easy, the precursor alone first goes on depositing at 400 °C in rev-vdW-DF2.", "rev-vdW-DF2": 300.0, "r²SCAN+rVV10": 250.0, "optB88-vdW": 300.0, "RPBE": 175.0}, {"member": "RhH(CO)4", "note": "With shared crowding, 0 K. At 75 °C rev-vdW-DF2 favours solid RhO2 after O3, by 1.46 eV an atom. The model keeps such atoms on top, for another dose to remove, so a real film may be less pure, or that solid. The precursor's carbon has no sink in the model's main runs, so any that stays shuts the face, and limits the growth by assumption. A lack of deposition by the precursor alone, or a window's upper end, is therefore no sign that it's stable. In the other limit, if its carbon can also become graphite with no barrier, which may be too easy, the precursor alone first goes on depositing at 75 °C in rev-vdW-DF2.", "RPBE": 0.0}, {"member": "RhH(PF3)4", "note": "RhO2 leaves as fast as its vapour pressure in the model allows at 350 °C in RPBE. That rate is an upper bound, and the pressure can be several powers of ten off, so any etching, onset or end of growth there is unsure. Only thresholds tell the two apart, so it may still rise in step with the dose.", "rev-vdW-DF2": 0.0, "optB88-vdW": 0.0, "RPBE": 0.0}, {"member": "[RhCl(CO)2]2", "note": "At 250 °C rev-vdW-DF2 favours solid RhO2 after O3, by 1.28 eV an atom. The model keeps such atoms on top, for another dose to remove, so a real film may be less pure, or that solid. The precursor's carbon has no sink in the model's main runs, so any that stays shuts the face, and limits the growth by assumption. A lack of deposition by the precursor alone, or a window's upper end, is therefore no sign that it's stable. In the other limit, if its carbon can also become graphite with no barrier, which may be too easy, the precursor alone first goes on depositing at 250 °C in rev-vdW-DF2. RhCl3 (which is assumed to be as volatile as RhI3) or RhO2 leaves as fast as its vapour pressure in the model allows at 475 to 650 °C in rev-vdW-DF2; 550 to 650 °C in r²SCAN+rVV10; 525 to 650 °C in optB88-vdW; 350 °C in RPBE. That rate is an upper bound, and the pressure can be several powers of ten off, so any etching, onset or end of growth there is unsure. At 225 to 250 °C in rev-vdW-DF2; 275 to 300 °C in r²SCAN+rVV10; 225 to 250 °C in optB88-vdW the face grows under a layer of RhCl3*, whose volatility is assumed and whose size is rough, so that growth may be false.", "RPBE": 0.0}, {"member": "[RhCl(PF3)2]2", "note": "RhCl3 (which is assumed to be as volatile as RhI3) or RhO2 leaves as fast as its vapour pressure in the model allows at 550 to 625 °C in r²SCAN+rVV10; 525 °C in optB88-vdW; 350 °C in RPBE. That rate is an upper bound, and the pressure can be several powers of ten off, so any etching, onset or end of growth there is unsure.", "rev-vdW-DF2": 0.0, "r²SCAN+rVV10": 0.0, "optB88-vdW": 0.0, "RPBE": 0.0}]}]}